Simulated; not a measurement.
{"material": "Cmcm SnSe(010) on I4/mcm CsN₃(112)", "family": "junctions of semiconductors and insulators", "design": {"substrate": "CsN3", "film": "SnSe Cmcm", "fit": 1}, "method": "One abrupt interface between two stoichiometric slabs in vacuum, at 0 K, with the film strained to the substrate. Indices are on the axes of each space group's standard setting. Each crystal was relaxed beforehand in r²SCAN+rVV10 in VASP. The learned potential PET-MAD ranked its faces and endings, and with D3 chose the arrangement, and but for magnetic metals and some other magnets set the film's thinning and inner displacements and each slab's far face, which DFT holds as they are. r²SCAN+rVV10 in our DFT code (PAW, 480 eV, dipole correction) relaxed up to 6 Å on each side of the interface, and the same atoms of each slab alone, for up to three pairs of endings. The values are those of the pair with the highest work of separation less the cost of its two cuts, which is the potential's less what the bare slabs gain in DFT. Band edges are those of the unstrained bulk crystals in HSE06, plus any spin–orbit shift from r²SCAN in VASP, lined up by the atoms' potentials in each slab's middle, and followed to the interface along any field there.", "check_against_measurements": {"summary": "The valence offsets were compared with published measurements on 103 pairs, whatever face was measured, and the conduction offsets on 40, many of them derived from measured gaps. They were 0.91 and 0.93 eV off (root mean square). Half of the valence offsets were within 0.38 eV, but 19 missed by over 1 eV, and the worst by 3.9 eV. Sorted afterwards, those with a face that is said to be made neutral by a partly filled plane, or with a warning of a field, did no better than predicting no change, and those with a gap of over 6 eV were about 1.2 eV off. The work and the dipole are unchecked. About a fifth of the library was added after this comparison: most of its magnets, ordered alloys and semimetals, every crystal of over 24 atoms, and those with Pr, Nd or a noble gas.", "properties": {"valence offset": {"bar": "missed, with a mean error in a change of 0.92 eV, against a bar of 0.35 and 1.76 for predicting no change", "least_change_taken_as_resolved": "0.95 eV"}, "conduction offset": {"bar": "missed, with a mean error in a change of 0.70 eV, against a bar of 0.35 and 1.42 for predicting no change", "least_change_taken_as_resolved": "0.95 eV"}}}, "known_limit": "Our DFT code often warns that a k-mesh, which is shifted off Γ, lacks the crystal's symmetry. For 107 bulk crystals with that warning, the HSE06 gaps were within 0.1 eV of VASP's. Its effect on the slabs is untested.", "warnings": ["Nothing tests how far the two crystals would react in time, or whether this interface could be grown. Other faces, endings or oxygen contents can give very different values."], "caution": "Some of these results are doubtful; see the notes after them.", "substrate": {"formula": "CsN3", "space_group": "I4/mcm", "lattice_lengths_A": [6.496, 6.496, 7.977], "face": "(112)", "cells_in_the_ending": 1, "outer_planes_before_relaxing": "N, Cs₂N₄ at 0.8 Å, N at 1.6 Å", "on_the_relaxed_bare_face": "each element's outermost atom lies at a depth of 0.0 Å for N and 0.3 Å for Cs", "hse06_gap_eV": 5.4, "r2scan_rvv10_gap_without_spin_orbit_coupling_eV": 4.51, "spin_orbit_coupling_included": true, "bare_ionisation_energy_eV": 5.36, "bare_electron_affinity_eV": -0.04}, "film": {"formula": "SnSe", "space_group": "Cmcm", "lattice_lengths_A": [4.255, 11.738, 4.228], "face": "(010)", "cells_in_the_ending": 1, "outer_planes_before_relaxing": "SnSe, SnSe at 2.8 Å", "on_the_relaxed_bare_face": "each element's outermost atom lies at a depth of 0.0 Å for Sn and 0.2 Å for Se", "note": "The lattice lengths are the unstrained crystal's, and the bare levels the strained film's.", "hse06_gap_eV": 0.49, "r2scan_rvv10_gap_without_spin_orbit_coupling_eV": 0.32, "spin_orbit_coupling_included": true, "bare_ionisation_energy_eV": 4.52, "bare_electron_affinity_eV": 4.03}, "fit": "6 cells of SnSe(010) on 2 of CsN₃(112), with [101] along [11-1], in 111.8 Å² and 192 atoms; the film is strained by +2.2% and +1.3% in the plane and −0.5% along its normal", "values": {"valence_offset_eV": 1.57, "conduction_offset_eV": -3.34, "work_of_separation_J_per_m2": 0.32, "shortest_distance_across_A": 2.89, "interface_dipole_eV": 0.73, "alignment": "straddling (type I), with the lower conduction edge in SnSe and the higher valence edge in SnSe"}, "standard_errors": {}, "definitions": {"valence_offset_eV": "The film's valence edge less the substrate's.", "conduction_offset_eV": "The film's conduction edge less the substrate's.", "work_of_separation_J_per_m2": "The energy to part the interface into two relaxed slabs, with the film still strained.", "shortest_distance_across_A": "The shortest distance between an atom of the substrate and one of the film.", "interface_dipole_eV": "How far joining raises the film's levels against the substrate's, from where a common vacuum level puts them."}, "search": ["the learned potential PET-MAD, with D3's dispersion, relaxed 32 placings, and has a work of separation of 0.32 J/m² for this one", "CsN₃ ends, before relaxing and in one cell of its face, in N, Cs₂N₄ at 0.8 Å, N at 1.6 Å", "SnSe ends, before relaxing and in one cell of its face, in SnSe, SnSe at 2.8 Å"], "other_endings": [], "bonding": "shortest distance across 2.89 Å (Sn–N, the film's atom first); contacts within 1.17 times their covalent radii and 0.7 Å of both atoms' shortest: Se–Cs 5.4 per nm² at 3.71–4.22 Å, Sn–Cs 3.6 per nm² at 3.78–3.98 Å", "structure": {"cell_A": [[6.084, 0.0, 0.0], [0.0, 18.375, 0.0], [0.0, 0.0, 53.76]], "symbols": "N Cs Cs N N N N N N Cs Cs N N N N N N Cs Cs N N N N N N Cs Cs N N N N N N Cs Cs N N N N N N Cs Cs N N N N N N Cs Cs N N N N N N Cs Cs N N N N N N Cs Cs N N N N N N Cs Cs N N N N N N Cs Cs N N N N N N Cs Cs N N N N N Sn Se Se Sn Sn Se Se Sn Sn Se Se Sn Sn Se Se Sn Sn Se Se Sn Sn Se Se Sn Sn Se Se Sn Sn Se Se Sn Sn Se Se Sn Sn Se Se Sn Sn Se Se Sn Sn Se Se Sn Sn Se Se Sn Sn Se Se Sn Sn Se Se Sn Sn Se Se Sn Sn Se Se Sn Sn Se Se Sn Sn Se Se Sn Sn Se Se Sn Sn Se Se Sn Sn Se Se Sn Sn Se Se Sn Sn Se Se Sn", "substrate_atoms": 96, "positions_from_the_learned_potential_A": [[1.76, 2.31, 7.42], [3.72, 4.63, 7.49], [3.72, 18.35, 7.48], [0.66, 2.31, 7.82], [0.68, 6.89, 7.56], [0.69, 5.72, 7.58], [0.68, 8.07, 7.54], [5.64, 2.3, 8.24], [4.2, 6.9, 9.71], [0.31, 0.02, 10.53], [0.3, 4.58, 10.54], [3.35, 6.9, 10.52], [3.35, 2.29, 10.51], [3.35, 1.11, 10.52], [3.34, 3.46, 10.51], [2.49, 6.89, 11.33], [0.87, 2.3, 12.8], [3.02, 4.59, 13.58], [3.02, 0.0, 13.58], [6.06, 2.3, 13.58], [6.06, 6.89, 13.58], [6.06, 5.71, 13.58], [6.06, 8.07, 13.58], [5.16, 2.3, 14.35], [3.48, 6.89, 15.81], [5.63, 0.0, 16.59], [5.63, 4.59, 16.59], [2.59, 6.89, 16.59], [2.59, 2.3, 16.59], [2.59, 1.11, 16.59], [2.59, 3.48, 16.59], [1.69, 6.89, 17.36], [0.1, 2.26, 18.84], [2.14, 4.63, 19.62], [2.28, 18.34, 19.67], [5.26, 2.28, 19.56], [5.21, 6.87, 19.58], [5.17, 5.7, 19.57], [5.24, 8.05, 19.58], [4.33, 2.29, 20.29], [2.89, 6.9, 21.88], [5.18, 0.1, 22.59], [4.67, 4.49, 22.59], [1.77, 6.83, 22.27], [1.87, 2.16, 22.65], [2.21, 1.05, 22.87], [1.52, 3.26, 22.45], [0.67, 6.76, 22.63], [1.76, 11.5, 7.42], [3.72, 13.82, 7.49], [3.72, 9.16, 7.48], [0.66, 11.49, 7.82], [0.68, 16.08, 7.56], [0.69, 14.91, 7.58], [0.68, 17.26, 7.54], [5.64, 11.49, 8.24], [4.2, 16.09, 9.71], [0.31, 9.21, 10.53], [0.3, 13.77, 10.54], [3.35, 16.08, 10.52], [3.35, 11.48, 10.51], [3.35, 10.3, 10.52], [3.34, 12.65, 10.51], [2.49, 16.08, 11.33], [0.87, 11.48, 12.8], [3.02, 13.78, 13.58], [3.02, 9.19, 13.58], [6.06, 11.48, 13.58], [6.06, 16.08, 13.58], [6.06, 14.89, 13.58], [6.06, 17.26, 13.58], [5.16, 11.48, 14.35], [3.48, 16.08, 15.81], [5.63, 9.19, 16.59], [5.63, 13.78, 16.59], [2.59, 16.08, 16.59], [2.59, 11.48, 16.59], [2.59, 10.3, 16.59], [2.59, 12.67, 16.59], [1.69, 16.08, 17.36], [0.14, 11.51, 18.84], [2.34, 13.8, 19.67], [2.21, 9.17, 19.64], [5.32, 11.49, 19.59], [5.35, 16.07, 19.6], [5.38, 14.89, 19.61], [5.32, 17.24, 19.59], [4.42, 11.46, 20.34], [3.24, 16.08, 22.01], [4.87, 9.2, 22.63], [5.27, 13.69, 22.6], [2.19, 16.08, 22.53], [2.03, 11.54, 22.7], [1.78, 10.4, 22.62], [2.26, 12.7, 22.78], [1.12, 16.08, 23.01], [1.62, 0.34, 46.34], [4.85, 0.58, 46.09], [1.8, 0.57, 43.65], [4.63, 0.35, 43.4], [3.25, 17.32, 40.42], [3.25, 2.01, 40.21], [3.25, 17.32, 37.72], [3.25, 2.01, 37.52], [1.73, 0.48, 34.58], [4.77, 0.48, 34.37], [1.73, 0.48, 31.89], [4.77, 0.48, 31.68], [3.49, 17.01, 28.68], [0.17, 17.26, 28.46], [3.2, 17.28, 25.95], [3.2, 1.68, 25.68], [1.62, 6.47, 46.34], [4.85, 6.7, 46.09], [1.8, 6.69, 43.65], [4.63, 6.47, 43.4], [3.25, 5.07, 40.42], [3.25, 8.14, 40.21], [3.25, 5.07, 37.72], [3.25, 8.13, 37.52], [1.73, 6.61, 34.58], [4.77, 6.6, 34.37], [1.73, 6.6, 31.89], [4.77, 6.6, 31.68], [3.49, 4.7, 28.74], [0.16, 5.04, 28.48], [3.17, 5.05, 26.03], [3.19, 7.82, 25.79], [4.66, 3.41, 46.34], [1.81, 3.64, 46.09], [4.84, 3.63, 43.65], [1.59, 3.41, 43.4], [0.21, 2.01, 40.42], [0.21, 5.07, 40.21], [0.21, 2.01, 37.72], [0.21, 5.07, 37.52], [4.77, 3.54, 34.58], [1.73, 3.54, 34.37], [4.77, 3.54, 31.89], [1.73, 3.54, 31.68], [0.23, 1.66, 28.68], [3.54, 1.94, 28.4], [0.51, 1.98, 25.96], [0.47, 4.8, 25.8], [1.62, 12.59, 46.34], [4.85, 12.83, 46.09], [1.8, 12.82, 43.65], [4.63, 12.6, 43.4], [3.25, 11.2, 40.42], [3.25, 14.26, 40.21], [3.25, 11.2, 37.72], [3.25, 14.26, 37.52], [1.73, 12.73, 34.58], [4.77, 12.73, 34.37], [1.73, 12.73, 31.89], [4.77, 12.73, 31.68], [3.46, 10.89, 28.71], [0.15, 11.16, 28.45], [3.18, 11.15, 25.99], [3.18, 13.95, 25.73], [4.66, 9.53, 46.34], [1.81, 9.76, 46.09], [4.84, 9.76, 43.65], [1.59, 9.53, 43.4], [0.21, 8.14, 40.42], [0.21, 11.2, 40.21], [0.21, 8.13, 37.72], [0.21, 11.19, 37.52], [4.77, 9.67, 34.58], [1.73, 9.67, 34.37], [4.77, 9.67, 31.89], [1.73, 9.66, 31.68], [0.19, 7.84, 28.75], [3.5, 8.1, 28.45], [0.47, 8.11, 26.05], [0.47, 10.9, 25.78], [4.66, 15.66, 46.34], [1.81, 15.89, 46.09], [4.84, 15.88, 43.65], [1.59, 15.66, 43.4], [0.21, 14.26, 40.42], [0.21, 17.32, 40.21], [0.21, 14.26, 37.72], [0.21, 17.32, 37.52], [4.77, 15.79, 34.58], [1.73, 15.79, 34.37], [4.77, 15.79, 31.89], [1.73, 15.79, 31.68], [0.19, 13.97, 28.74], [3.51, 14.22, 28.42], [0.49, 14.22, 26.04], [0.49, 16.98, 25.72]], "relaxed_positions_A": [[1.76, 2.31, 7.42], [3.72, 4.63, 7.49], [3.72, 18.35, 7.48], [0.66, 2.31, 7.82], [0.68, 6.89, 7.56], [0.69, 5.72, 7.58], [0.68, 8.07, 7.54], [5.64, 2.3, 8.24], [4.2, 6.9, 9.71], [0.31, 0.02, 10.53], [0.3, 4.58, 10.54], [3.35, 6.9, 10.52], [3.35, 2.29, 10.51], [3.35, 1.11, 10.52], [3.34, 3.46, 10.51], [2.49, 6.89, 11.33], [0.87, 2.3, 12.8], [3.02, 4.59, 13.58], [3.02, 0.0, 13.58], [6.06, 2.3, 13.58], [6.06, 6.89, 13.58], [6.06, 5.71, 13.58], [6.06, 8.07, 13.58], [5.16, 2.3, 14.35], [3.48, 6.89, 15.81], [5.63, 0.0, 16.59], [5.63, 4.59, 16.59], [2.59, 6.89, 16.59], [2.59, 2.3, 16.59], [2.59, 1.11, 16.59], [2.59, 3.48, 16.59], [1.69, 6.89, 17.36], [0.08, 2.26, 18.84], [2.09, 4.64, 19.62], [2.26, 18.33, 19.66], [5.23, 2.28, 19.55], [5.18, 6.88, 19.57], [5.13, 5.7, 19.55], [5.23, 8.06, 19.59], [4.29, 2.29, 20.26], [2.84, 6.92, 21.89], [5.15, 0.12, 22.54], [4.62, 4.47, 22.55], [1.73, 6.82, 22.28], [1.82, 2.13, 22.6], [2.16, 1.02, 22.79], [1.46, 3.24, 22.44], [0.62, 6.72, 22.66], [1.76, 11.5, 7.42], [3.72, 13.82, 7.49], [3.72, 9.16, 7.48], [0.66, 11.49, 7.82], [0.68, 16.08, 7.56], [0.69, 14.91, 7.58], [0.68, 17.26, 7.54], [5.64, 11.49, 8.24], [4.2, 16.09, 9.71], [0.31, 9.21, 10.53], [0.3, 13.77, 10.54], [3.35, 16.08, 10.52], [3.35, 11.48, 10.51], [3.35, 10.3, 10.52], [3.34, 12.65, 10.51], [2.49, 16.08, 11.33], [0.87, 11.48, 12.8], [3.02, 13.78, 13.58], [3.02, 9.19, 13.58], [6.06, 11.48, 13.58], [6.06, 16.08, 13.58], [6.06, 14.89, 13.58], [6.06, 17.26, 13.58], [5.16, 11.48, 14.35], [3.48, 16.08, 15.81], [5.63, 9.19, 16.59], [5.63, 13.78, 16.59], [2.59, 16.08, 16.59], [2.59, 11.48, 16.59], [2.59, 10.3, 16.59], [2.59, 12.67, 16.59], [1.69, 16.08, 17.36], [0.15, 11.52, 18.84], [2.33, 13.81, 19.65], [2.19, 9.15, 19.63], [5.31, 11.48, 19.58], [5.34, 16.08, 19.6], [5.37, 14.9, 19.61], [5.3, 17.25, 19.59], [4.39, 11.45, 20.32], [3.21, 16.06, 21.99], [4.86, 9.21, 22.58], [5.28, 13.66, 22.54], [2.15, 16.08, 22.51], [2.01, 11.57, 22.67], [1.74, 10.43, 22.57], [2.26, 12.72, 22.77], [1.08, 16.1, 23.0], [1.65, 0.31, 46.27], [4.89, 0.54, 46.02], [1.84, 0.53, 43.58], [4.66, 0.31, 43.33], [3.28, 17.29, 40.35], [3.29, 1.98, 40.14], [3.29, 17.29, 37.66], [3.28, 1.97, 37.45], [1.76, 0.45, 34.51], [4.81, 0.44, 34.3], [1.77, 0.44, 31.82], [4.8, 0.44, 31.61], [3.51, 17.02, 28.6], [0.23, 17.26, 28.44], [3.26, 17.28, 25.88], [3.2, 1.7, 25.69], [1.65, 6.43, 46.27], [4.89, 6.67, 46.02], [1.84, 6.66, 43.58], [4.66, 6.44, 43.33], [3.28, 5.04, 40.35], [3.29, 8.1, 40.14], [3.29, 5.04, 37.66], [3.28, 8.1, 37.45], [1.76, 6.57, 34.51], [4.81, 6.57, 34.3], [1.77, 6.57, 31.82], [4.8, 6.57, 31.61], [3.51, 4.72, 28.69], [0.21, 5.04, 28.45], [3.22, 5.06, 25.98], [3.16, 7.84, 25.77], [4.69, 3.37, 46.27], [1.84, 3.6, 46.02], [4.88, 3.6, 43.58], [1.62, 3.37, 43.33], [0.24, 1.98, 40.35], [0.25, 5.04, 40.14], [0.25, 1.97, 37.66], [0.24, 5.03, 37.45], [4.8, 3.51, 34.51], [1.77, 3.51, 34.3], [4.81, 3.51, 31.82], [1.76, 3.5, 31.61], [0.23, 1.66, 28.62], [3.48, 1.95, 28.4], [0.46, 1.98, 25.91], [0.48, 4.8, 25.77], [1.65, 12.56, 46.27], [4.89, 12.79, 46.02], [1.84, 12.78, 43.58], [4.66, 12.56, 43.33], [3.28, 11.16, 40.35], [3.29, 14.23, 40.14], [3.29, 11.16, 37.66], [3.28, 14.22, 37.45], [1.76, 12.7, 34.51], [4.81, 12.69, 34.3], [1.77, 12.69, 31.82], [4.8, 12.69, 31.61], [3.48, 10.91, 28.65], [0.2, 11.16, 28.43], [3.23, 11.15, 25.95], [3.16, 13.95, 25.7], [4.69, 9.5, 46.27], [1.84, 9.73, 46.02], [4.88, 9.72, 43.58], [1.62, 9.5, 43.33], [0.24, 8.1, 40.35], [0.25, 11.16, 40.14], [0.25, 8.1, 37.66], [0.24, 11.16, 37.45], [4.8, 9.63, 34.51], [1.77, 9.63, 34.3], [4.81, 9.63, 31.82], [1.76, 9.63, 31.61], [0.18, 7.84, 28.68], [3.43, 8.1, 28.43], [0.4, 8.1, 25.98], [0.48, 10.91, 25.75], [4.69, 15.62, 46.27], [1.84, 15.85, 46.02], [4.88, 15.85, 43.58], [1.62, 15.62, 43.33], [0.24, 14.23, 40.35], [0.25, 17.29, 40.14], [0.25, 14.22, 37.66], [0.24, 17.28, 37.45], [4.8, 15.76, 34.51], [1.77, 15.76, 34.3], [4.81, 15.76, 31.82], [1.76, 15.75, 31.61], [0.18, 13.98, 28.69], [3.46, 14.22, 28.39], [0.44, 14.22, 25.99], [0.52, 16.99, 25.69]], "largest_force_eV_per_A": 0.026}, "notes_on_the_results": {"warnings": ["Alone, the slab of CsN₃ has rearranged, moving an atom of N by 1.5 Å. Its bare levels are that slab's, and the work is measured against it."]}, "run_times": ["structure search with the learned potential PET-MAD and D3 (192 atoms): 840 s on 16 vCPUs (AMD EPYC).", "r²SCAN+rVV10 potentials and edges of a bulk crystal in our DFT code, 2 runs (4 to 8 atoms): 6 s each on 16 vCPUs (AMD EPYC).", "HSE06 band edges of a bulk crystal in our DFT code, 2 runs (4 to 8 atoms): 7 to 9 s each on 16 vCPUs (AMD EPYC).", "r²SCAN+rVV10 relaxation of a slab in our DFT code, 3 runs (96 to 192 atoms): 123 to 1,760 s each on 16 vCPUs (Intel Xeon).", "r²SCAN+rVV10 single point of a slab in our DFT code, 3 runs (96 to 192 atoms): 90 to 527 s each on 16 vCPUs (Intel Xeon)."]}